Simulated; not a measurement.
{"material": "A free film of polar orthorhombic (Pca2₁) HfO2 with (001) faces, 6 layers of cations thick, at its crystal's own lattice, with 1 × (O added as a peroxide) on each face of the cell", "series": ["A free film of polar orthorhombic (Pca2₁) HfO2 with (001) faces, 6 layers of cations thick, at its crystal's own lattice, with both faces ended alike. What changes is the ending.", "A free film of HfO2 with faces that come from the fluorite cube's {100}, 6 layers of cations thick, at its crystal's own lattice, with 1 × (O added as a peroxide) on each face of the cell. What changes is the phase and its face.", "A free film of a compound in the phase polar orthorhombic (Pca2₁) with (001) faces, 6 layers of cations thick, at its crystal's own lattice, with 1 × (O added as a peroxide) on each face of the cell. What changes is the compound.", "A free film of polar orthorhombic (Pca2₁) HfO2 with (001) faces, 6 layers of cations thick, at its crystal's own lattice, with n × (O added as a peroxide) on each face of the cell. What changes is the number n."], "method": "Plane-wave PAW r²SCAN+rVV10 in VASP 6.6.1, with static nuclei, on structures that the learned potential PET-MAD proposed.", "no_result": "In the potential's search, no film kept the ions that it was given.", "run_times": ["a crystal's r²SCAN+rVV10 relaxation in VASP, with steps from PET-MAD (12 atoms): 430 s on 8 vCPUs (AMD EPYC).", "a search of the faces with the learned potential PET-MAD, 2 runs (36 atoms): 380 to 597 s each on 16 vCPUs (AMD EPYC, Intel Xeon).", "a film's r²SCAN+rVV10 relaxation in VASP, with steps from PET-MAD, 5 runs (36 atoms): 500 to 2,201 s each on 16 vCPUs (AMD EPYC, Intel Xeon).", "a search with the learned potential PET-MAD, with no result: 181 s on 16 vCPUs (AMD EPYC).", "a crystal's single points in VASP, in r²SCAN+rVV10, r²SCAN, PBEsol and the LDA, with Bader's charges by critic2, 2 runs (12 atoms): 144 to 257 s each on 8 vCPUs (AMD EPYC).", "a crystal's one-shot HSE06 single point in VASP, after one in r²SCAN+rVV10, 3 runs (12 atoms): 109 to 135 s each on 8 vCPUs (AMD EPYC).", "a crystal's r²SCAN+rVV10 relaxation in VASP, with steps from PET-MAD (12 atoms): 473 s on 16 vCPUs (AMD EPYC).", "a crystal's single points in VASP, in r²SCAN+rVV10, r²SCAN, PBEsol and the LDA, with Bader's charges by critic2 (12 atoms): 176 s on 16 vCPUs (AMD EPYC)."]}